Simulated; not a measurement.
{"formula": "Ni3V2Se8", "space_group": "Pbam", "property": "orbital make-up of the electronic states", "method": {"name": "r²SCAN, with Löwdin's projections of the states", "program": "our DFT code", "known_error": "In our tests on 61 crystals, our DFT code and VASP agreed within 0.05 eV on a centre and 1 point on a share nine times in ten, but another choice of orbitals often changes a share by 10 to 60% of itself, and typically moves a centre by 0.1 eV, or by 0.3 for an early metal's d and 0.7 for a metal's p."}, "notes": ["Our DFT code projects the states on free atoms' orbitals, made orthogonal by Löwdin's method, and our own script averages over energy, so counts and shares are approximate.", "A shell's centre is the mean energy of the middle 80% of its filled states, over all its element's atoms, and its marks are the means around their 10% and 90% points. Its count includes its share of the bonds, so a formally empty shell has one too.", "Energies are from the valence-band top, and states are counted down to −12 eV, or −17 for V 3d and Se 4p. A shell may have gaps between its marks, so its centre is a mean and needn't be a level. Weight in a distant band can pull a mark far out, and the centre too.", "The shares of the highest filled and the lowest empty state are means over any states that are degenerate with them. Those within 0.3 eV can differ, since a flatter band nearby can outweigh that state.", "The rest of the states lies in shells that aren't named, such as most elements' outer s, or in no orbital, as between the atoms. Most metals' empty p shells aren't projected on, so their neighbours' counts and shares take in part of that weight.", "These states are calculated without spin–orbit coupling, which would split Se 4p."], "caution": "The crystal's structure or ground state is in some doubt; see the notes after the results.", "structure": {"cell": {"a": 10.497, "b": 14.609, "c": 3.408}, "sites": [["Ni", "2a", 0, 0, 0], ["Ni", "4g", 0.1419, 0.2716, 0], ["V", "4h", 0.1941, 0.8736, 0.5], ["Se", "4g", 0.0239, 0.8434, 0], ["Se", "4g", 0.2187, 0.9972, 0], ["Se", "4h", 0.0732, 0.3687, 0.5], ["Se", "4h", 0.2329, 0.7101, 0.5]], "relaxed_in": "r²SCAN", "starting_structure": "a guess, made by putting other elements into another crystal's structure, and relaxing or resizing it with learned potentials"}, "values": {"filled_shells": {"Ni 3d": {"electrons_per_atom": 8.7, "centre_eV": -1.97, "lower_mark_eV": -3.9, "upper_mark_eV": -0.7}, "V 3d": {"electrons_per_atom": 3.9, "centre_eV": -2.18, "lower_mark_eV": -5.9, "upper_mark_eV": -0.5}, "Se 4p": {"electrons_per_atom": 4.4, "centre_eV": -3.23, "lower_mark_eV": -5.4, "upper_mark_eV": -0.9}}, "shares_within_0.3_eV_of_the_valence_band_top_percent": {"Se 4p": 37, "Ni 3d": 36, "V 3d": 24, "the rest": 3}, "shares_within_0.3_eV_of_the_conduction_band_bottom_percent": {"V 3d": 57, "Se 4p": 19, "Ni 3d": 18, "the rest": 6}, "shares_of_the_highest_filled_state_percent": {"Se 4p": 56, "V 3d": 28, "Ni 3d": 13, "the rest": 4}, "shares_of_the_lowest_empty_state_percent": {"V 3d": 60, "Se 4p": 22, "Ni 3d": 13, "the rest": 5}}, "ground_state": {"method": "r²SCAN", "program": "our DFT code", "energy_above_hull_meV_per_atom": 0, "magnetic_order": "none"}, "notes_on_the_results": {"notes": ["The remaining notes are on the crystal's structure and ground state.", "In r²SCAN, a gap as narrow as this crystal's is often half the real one, or less."]}, "run_times": {"this_property": ["Our DFT code, r²SCAN single point with density of states (26 atoms, 81 k-points, 384-point k-mesh for the density of states): 2.9 min on 16 vCPUs (Intel Xeon)."]}}